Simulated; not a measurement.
{"material": "Fd-3m YIr₂(111) on C2/c SrAl₄O₇(100)", "family": "metals on semiconductors and insulators", "design": {"substrate": "SrAl4O7", "film": "YIr2", "fit": 1}, "method": "One abrupt interface between two stoichiometric slabs in vacuum, at 0 K, with the film strained to the substrate. Indices are on the axes of each space group's standard setting. Each crystal was relaxed beforehand in r²SCAN+rVV10 in VASP. The learned potential PET-MAD ranked its faces and endings, and with D3 chose the arrangement, and but for magnetic metals and some other magnets set the film's thinning and inner displacements and each slab's far face, which DFT holds as they are. r²SCAN+rVV10 in our DFT code (PAW, 480 eV, dipole correction) relaxed up to 6 Å on each side of the interface, and the same atoms of each slab alone, for up to three pairs of endings. The values are those of the pair with the highest work of separation less the cost of its two cuts, which is the potential's less what the bare slabs gain in DFT. That pair's bare film is then compared, by its shape, with a table, made once beforehand, of the substrates that this library's calculations relaxed for the same cut of its face. Here the most like of them lies clearly above the lowest in a cell that tiles this one, of those with no more paired anions. So the film is also started from that lowest slab, strained to fit, and relaxed and run in the same way as the search's. It ends 0.14 J/m² lower, so the work of separation, the film's bare levels and the dipole are that film's. Band edges are those of the unstrained bulk crystals in HSE06, plus any spin–orbit shift, lined up by the atoms' potentials in each slab's middle, and followed to the interface along any field there. The spin–orbit shifts of SrAl₄O₇ are from r²SCAN in VASP.", "check_against_measurements": {"summary": "The barriers were compared with published measurements on 249 pairs, whatever face was measured and with a pair's two barriers related by its measured gap, and were 0.45 eV off for electrons and 0.53 for holes (root mean square), with the largest misses on wide gaps. Their differences between two substrates under one metal beat predicting none, though for electrons only narrowly without the gaps of over 5 eV, but those between two metals on one substrate didn't: they were 0.44 eV off against 0.38, though 70% of those measured at 0.2 eV or more had the right sign. The works were compared with those of 62 pairs, mostly from liquid drops on ceramics or glass and then raised by 28% (the median by which the solid metals' calculated surface energies exceed their liquids' measured surface tensions), and were 0.76 J/m² too high on average, most of all on nitrides, SiC and diamond, and their differences were worse than predicting none (1.04 against 0.54 J/m²). The dipole is unchecked. Where two metals' barriers were calculated to differ by 0.65 eV or more, the measured difference was typically a third of that, so a ranking of metals is the calculation's, and may not hold in real contacts. The 25 electron barriers that were calculated at 0.6 eV or less, with 1.5 eV or more for holes, were 0.5 eV too low on average. About a fifth of the library was added after this comparison: most of its magnets, ordered alloys and semimetals, every crystal of over 24 atoms, and those with Pr, Nd or a noble gas. Eleven electron barriers with those metals, seven of them Cr's, were then 0.77 eV off, or 0.43 without Cr on BN, which was 2.2 eV too low. Three more were stopped unfinished.", "properties": {"electron barrier": {"bar": "missed, with an error in a change of substrate of 0.63 eV, against a bar of 0.40 and 1.31 for predicting no change", "least_change_taken_as_resolved": "0.65 eV"}, "hole barrier": {"bar": "missed, with an error in a change of substrate of 0.80 eV, against a bar of 0.40 and 1.71 for predicting no change", "least_change_taken_as_resolved": "0.8 eV"}}, "failed": {"a barrier's change between two metals on one substrate": "an error of 0.44 eV, against a bar of 0.40 and 0.38 for predicting no change", "work of separation": "an error in a change of 1.04 J/m², against a bar of 0.45 and 0.54 for predicting no change"}}, "known_limit": "Against measurements of liquid metals on crystals with a gap, this method's works of separation did worse than predicting no change. They are those of ideal, clean faces, and can be many times the measured ones, above all on diamond, SiC and nitrides.", "warnings": ["Nothing tests how far the two crystals would react in time, or whether this interface could be grown. Other faces, endings or oxygen contents can give very different values."], "caution": "Some of these results are doubtful; see the notes after them.", "substrate": {"formula": "SrAl4O7", "space_group": "C2/c", "lattice_lengths_A": [13.008, 9.011, 5.534], "face": "(100)", "cells_in_the_ending": 1, "outer_planes_before_relaxing": "SrO, Al₂O₄ at 1.5 Å, Al₂O₂ at 2.2 Å (the cut goes through a plane of Sr₂O₂, and leaves it partly filled, with SrO)", "on_the_relaxed_bare_face": "each element's outermost atom lies at a depth of 0.0 Å for O, 0.3 Å for Sr and 1.1 Å for Al", "hse06_gap_eV": 5.59, "r2scan_rvv10_gap_without_spin_orbit_coupling_eV": 4.42, "spin_orbit_coupling_included": true, "bare_ionisation_energy_eV": 6.32, "bare_electron_affinity_eV": 0.73}, "film": {"formula": "YIr2", "space_group": "Fd-3m", "lattice_lengths_A": [7.514, 7.514, 7.514], "face": "(111)", "cells_in_the_ending": 1, "outer_planes_before_relaxing": "Ir, Y at 0.5 Å, Ir₃ at 2.2 Å", "on_the_relaxed_bare_face": "each element's outermost atom lies at a depth of 0.0 Å for Ir and 0.2 Å for Y", "note": "The lattice lengths are the unstrained crystal's, and the bare levels the strained film's.", "bare_work_function_eV": 4.02}, "fit": "2 cells of YIr₂(111) on 1 of SrAl₄O₇(100), with [10-1] along [001], in 49.9 Å² and 108 atoms; the film is strained by +4.2% and −2.1% in the plane and −0.5% along its normal", "values": {"electron_barrier_eV": 1.94, "hole_barrier_eV": 3.66, "work_of_separation_J_per_m2": 1.86, "shortest_distance_across_A": 2.14, "interface_dipole_eV": 1.35}, "standard_errors": {}, "definitions": {"electron_barrier_eV": "The substrate's conduction edge less the Fermi level.", "hole_barrier_eV": "The Fermi level less the substrate's valence edge.", "work_of_separation_J_per_m2": "The energy to part the interface into two relaxed slabs, with the film still strained.", "shortest_distance_across_A": "The shortest distance between an atom of the substrate and one of the film.", "interface_dipole_eV": "How far joining raises the film's levels against the substrate's, from where a common vacuum level puts them."}, "search": ["the learned potential PET-MAD, with D3's dispersion, relaxed 48 placings of 3 pairs of endings, and has a work of separation of 1.99 J/m² for this one, against its own bare slabs", "SrAl₄O₇ ends, before relaxing and in one cell of its face, in SrO, Al₂O₄ at 1.5 Å, Al₂O₂ at 2.2 Å (the cut goes through a plane of Sr₂O₂, and leaves it partly filled, with SrO)", "YIr₂ ends, before relaxing and in one cell of its face, in Ir, Y at 0.5 Å, Ir₃ at 2.2 Å"], "other_endings": ["with YIr₂ ending in Y, Ir at 0.5 Å, Y at 1.1 Å, Ir₃ at 2.7 Å, the search's own cells rank 0.49 J/m² behind in the same DFT, and that pair was taken no further", "with YIr₂ ending in Y, Ir₃ at 1.6 Å, the search's own cells rank 0.53 J/m² behind in the same DFT, and that pair was taken no further"], "bonding": "shortest distance across 2.14 Å (Y–O, the film's atom first); contacts within 1.17 times their covalent radii and 0.7 Å of both atoms' shortest: Y–O 6.0 per nm² at 2.14–2.63 Å, Ir–O 4.0 per nm² at 2.21–2.29 Å, Ir–Al 4.0 per nm² at 2.58–2.86 Å, Ir–Sr 6.0 per nm² at 3.27–3.46 Å", "structure": {"cell_A": [[5.534, 0.0, 0.0], [0.0, 9.011, 0.0], [0.0, 0.0, 44.8]], "symbols": "Sr O O O Al Al O O Al Al O O O O Al Al O O Al Al O O Sr Sr O O O O Al Al O O Al Al O O O O Al Al O O Al Al O O Sr Sr O O O O Al Al O O Al Al O O O O Al Al O O Al Al O O Sr O Y Ir Ir Ir Y Ir Y Ir Ir Ir Y Ir Y Ir Ir Ir Y Ir Y Ir Ir Ir Y Ir Y Ir Ir Ir Y Ir Y Ir Ir Ir Y Ir", "substrate_atoms": 72, "positions_from_the_learned_potential_A": [[4.38, 6.59, 7.07], [3.36, 8.81, 6.78], [0.37, 4.99, 7.9], [3.28, 4.5, 7.74], [2.05, 8.6, 8.04], [4.4, 0.75, 7.88], [2.35, 6.95, 8.38], [5.16, 2.24, 7.75], [1.94, 5.26, 8.52], [4.73, 3.77, 8.36], [0.23, 8.62, 8.49], [2.95, 0.81, 8.95], [1.82, 4.8, 10.23], [4.58, 3.91, 10.19], [0.21, 8.2, 10.38], [2.98, 0.79, 10.68], [5.22, 6.61, 10.85], [2.55, 2.28, 11.4], [0.23, 4.98, 11.05], [3.04, 3.9, 11.13], [1.74, 8.63, 11.1], [4.57, 0.25, 11.13], [0.55, 1.71, 12.62], [3.32, 7.3, 12.62], [0.55, 4.28, 12.62], [3.32, 4.73, 12.62], [2.1, 0.35, 14.11], [4.87, 8.66, 14.11], [3.67, 3.97, 14.14], [0.91, 5.04, 14.14], [4.22, 2.34, 14.18], [1.45, 6.68, 14.18], [3.67, 0.78, 14.72], [0.91, 8.23, 14.72], [2.08, 4.0, 15.0], [4.85, 5.01, 15.0], [3.58, 0.5, 16.49], [0.81, 8.51, 16.49], [1.99, 3.72, 16.76], [4.76, 5.29, 16.76], [1.45, 2.17, 17.3], [4.22, 6.84, 17.3], [1.99, 0.54, 17.35], [4.76, 8.47, 17.35], [3.56, 4.16, 17.38], [0.8, 4.86, 17.38], [2.35, 6.22, 18.87], [5.12, 2.79, 18.87], [2.35, 8.78, 18.87], [5.12, 0.23, 18.87], [4.0, 4.84, 20.25], [1.27, 4.22, 20.23], [5.41, 8.48, 20.41], [2.64, 0.56, 20.38], [0.49, 6.88, 20.54], [3.26, 2.16, 20.45], [0.02, 5.25, 20.91], [2.81, 3.76, 20.93], [3.8, 8.54, 21.29], [1.05, 0.54, 21.31], [5.52, 4.59, 22.56], [2.79, 4.01, 22.7], [3.64, 8.2, 23.03], [0.9, 0.74, 23.08], [3.91, 6.57, 23.49], [1.0, 2.24, 23.93], [4.1, 4.84, 23.62], [1.25, 3.92, 23.59], [4.93, 0.16, 23.77], [2.13, 8.7, 23.78], [0.19, 7.23, 25.06], [1.45, 5.13, 24.82], [2.66, 3.01, 38.02], [1.32, 0.72, 36.62], [3.99, 0.72, 36.62], [5.42, 3.0, 36.63], [2.65, 2.97, 34.89], [5.42, 1.45, 34.52], [2.65, 8.93, 33.93], [4.04, 2.16, 32.33], [1.26, 2.17, 32.33], [5.42, 8.92, 32.32], [2.66, 8.92, 30.63], [2.66, 2.85, 30.2], [5.42, 1.32, 29.47], [1.22, 3.56, 28.1], [4.03, 3.55, 28.03], [2.65, 1.38, 27.91], [5.32, 1.67, 25.91], [2.64, 8.86, 25.93], [5.43, 7.51, 38.02], [4.08, 5.23, 36.62], [1.22, 5.22, 36.62], [2.65, 7.51, 36.63], [5.42, 7.48, 34.89], [2.65, 5.96, 34.52], [5.42, 4.42, 33.93], [1.27, 6.67, 32.33], [4.03, 6.67, 32.33], [2.65, 4.42, 32.32], [5.43, 4.37, 30.71], [5.43, 7.42, 30.18], [2.69, 5.88, 29.66], [4.1, 8.12, 27.9], [1.32, 8.09, 27.99], [5.51, 5.84, 28.14], [2.75, 5.63, 26.47], [5.21, 4.38, 25.9]], "relaxed_positions_A": [[4.38, 6.59, 7.07], [3.36, 8.81, 6.78], [0.37, 4.99, 7.9], [3.28, 4.5, 7.74], [2.05, 8.6, 8.04], [4.4, 0.75, 7.88], [2.35, 6.95, 8.38], [5.16, 2.24, 7.75], [1.94, 5.26, 8.52], [4.73, 3.77, 8.36], [0.23, 8.62, 8.49], [2.95, 0.81, 8.95], [1.82, 4.8, 10.23], [4.58, 3.91, 10.19], [0.21, 8.2, 10.38], [2.98, 0.79, 10.68], [5.22, 6.61, 10.85], [2.55, 2.28, 11.4], [0.23, 4.98, 11.05], [3.04, 3.9, 11.13], [1.74, 8.63, 11.1], [4.57, 0.25, 11.13], [0.55, 1.71, 12.62], [3.32, 7.3, 12.62], [0.55, 4.28, 12.62], [3.32, 4.73, 12.62], [2.1, 0.35, 14.11], [4.87, 8.66, 14.11], [3.67, 3.97, 14.14], [0.91, 5.04, 14.14], [4.22, 2.34, 14.18], [1.45, 6.68, 14.18], [3.67, 0.78, 14.72], [0.91, 8.23, 14.72], [2.08, 4.0, 15.0], [4.85, 5.01, 15.0], [3.58, 0.5, 16.49], [0.81, 8.51, 16.49], [1.99, 3.72, 16.76], [4.76, 5.29, 16.76], [1.45, 2.17, 17.3], [4.22, 6.84, 17.3], [1.99, 0.54, 17.35], [4.76, 8.47, 17.35], [3.56, 4.16, 17.38], [0.8, 4.86, 17.38], [2.35, 6.22, 18.87], [5.12, 2.79, 18.87], [2.35, 8.78, 18.87], [5.12, 0.23, 18.87], [4.01, 4.84, 20.24], [1.28, 4.23, 20.21], [5.41, 8.48, 20.41], [2.64, 0.56, 20.39], [0.49, 6.88, 20.53], [3.25, 2.16, 20.41], [0.03, 5.25, 20.92], [2.8, 3.76, 20.92], [3.81, 8.54, 21.28], [1.05, 0.54, 21.31], [5.52, 4.56, 22.55], [2.79, 3.99, 22.69], [3.65, 8.19, 23.03], [0.91, 0.74, 23.08], [3.95, 6.55, 23.44], [1.0, 2.23, 23.95], [4.1, 4.81, 23.64], [1.26, 3.91, 23.59], [4.94, 0.16, 23.75], [2.13, 8.68, 23.75], [0.19, 7.22, 25.06], [1.51, 5.15, 24.78], [2.64, 3.02, 38.02], [1.29, 0.73, 36.61], [3.96, 0.73, 36.61], [5.4, 3.01, 36.63], [2.63, 2.98, 34.88], [5.4, 1.46, 34.51], [2.63, 8.94, 33.93], [4.01, 2.17, 32.32], [1.24, 2.18, 32.33], [5.4, 8.93, 32.32], [2.64, 8.95, 30.64], [2.61, 2.89, 30.18], [5.39, 1.31, 29.47], [1.18, 3.55, 28.11], [4.03, 3.52, 28.05], [2.62, 1.38, 27.9], [5.29, 1.67, 25.88], [2.61, 8.85, 25.9], [5.4, 7.52, 38.02], [4.06, 5.24, 36.61], [1.2, 5.23, 36.61], [2.63, 7.52, 36.63], [5.4, 7.49, 34.88], [2.63, 5.97, 34.51], [5.4, 4.43, 33.93], [1.24, 6.68, 32.32], [4.01, 6.68, 32.33], [2.63, 4.43, 32.32], [5.39, 4.39, 30.69], [5.42, 7.43, 30.18], [2.65, 5.88, 29.67], [4.04, 8.11, 27.95], [1.3, 8.09, 28.01], [5.46, 5.86, 28.11], [2.73, 5.6, 26.49], [5.22, 4.39, 25.93]], "largest_force_eV_per_A": 0.073}, "notes_on_the_results": {"warnings": ["SrAl₄O₇'s bare levels, and so the dipole, are those of its partly filled plane, and may be far from a real surface's. So may the line-up, where the crystals hardly bond.", "Alone, the slab of YIr₂ has rearranged, moving an atom of Ir by 2.6 Å. Its bare levels are that slab's, and the work is measured against it.", "The joined cell is the search's own, and wasn't started again from the lower bare film, so it may not be the lowest. A lower one would have a higher work, and could have another line-up and dipole.", "The comparison with measurements had each search's own bare slabs and joined cell, so it doesn't test a work that is found this way."]}, "run_times": ["structure search with the learned potential PET-MAD and D3 (108 atoms): 354 s on 16 vCPUs (AMD EPYC).", "r²SCAN+rVV10 potentials and edges of a bulk crystal in our DFT code (24 atoms): 6 s on 16 vCPUs (AMD EPYC).", "HSE06 band edges of a bulk crystal in our DFT code (24 atoms): 15 s on 16 vCPUs (AMD EPYC).", "r²SCAN+rVV10 relaxation of a slab in our DFT code (108 atoms): 694 s on 16 vCPUs (Intel Xeon).", "r²SCAN+rVV10 single point of a slab in our DFT code, 7 runs (36 to 108 atoms): 39 to 339 s each on 16 vCPUs (Intel Xeon).", "r²SCAN+rVV10 relaxation of a slab in our DFT code, 6 runs (36 to 108 atoms): 50 to 819 s each on 16 vCPUs (Intel Xeon).", "r²SCAN+rVV10 relaxation of the film that starts from the table's slab in our DFT code (36 atoms): 156 s on 16 vCPUs (Intel Xeon).", "r²SCAN+rVV10 single point of the film that starts from the table's slab in our DFT code (36 atoms): 51 s on 16 vCPUs (Intel Xeon).", "HSE06 band edges of SrAl₄O₇, at listed points and over the zone, in our DFT code (24 atoms): 16 s on 16 vCPUs (Intel Xeon)."]}